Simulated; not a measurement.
{"film": "amorphous In–Zn oxide (In:Zn = 1:5)", "defect": "an oxygen vacancy", "series": "Oxygen vacancies in amorphous In–Zn oxide (In:Zn = 1:5), from site to site", "method": "Plane-wave PAW DFT in our DFT code, at the one k-point (¼, ¼, ¼) and at the film's own fixed lattice. r²SCAN found the structures, with the middle of a smooth cutoff at 330 eV in the searches and then at 540 eV. HSE06, DD-PBE0 and HISS are single points at those structures, at 510 eV. DD-PBE0 has 1/ε∞ = 0.253 of exact exchange, by the film's calculated ε∞, and HISS is a double range-separated hybrid. An even number of electrons was relaxed without spin, and then tested for a lower magnetic state in r²SCAN, but in the hybrids only at saddles with a narrow gap. \"HSE06, relaxed\" is no single point, but has each structure converged again in HSE06. At each charge DFT relaxed starting structures about the site, and for a full shell that stayed there a learned potential proposed more. The lowest form at the site was taken, which needn't be the lowest in the cell. Where hops were searched, it then settled, step by step, into any lower minimum that it reaches with its electrons kept, either over less than 0.2 eV or, if that minimum is no hop away, by a way no higher than its lowest hop. Values are for the settled form unless they say otherwise. A vacancy lies at that O site of the perfect film which is left over when all O are matched to those by the least movement, so it can move while trapped electrons stay on some of the same metals. An ionised one often settles at another site, and its main level then includes that move. Annealing, which wasn't done, would let an ionised one find lower sites and the glass close up further about it, and so raise its levels. A hop moves an O or H by over 1.5 Å to another site, or changes what an H is bonded to. It keeps any trapped electrons at every minimum and saddle on its way, and in r²SCAN has a barrier back of at least 0.15 eV. Its barrier is r²SCAN's highest saddle over the start, with no zero-point energy or correction for images. Where it has several, those within 0.1 eV of that one were tested too, and some lower ones, as where its prefactor is large. Its rate adds the waiting time over any of them that lengthens the wait by a quarter or more in some method. An untested one may still be the slowest. A rate is along that one way, and counts no time in any minimum but the start. A hop's end may fall further. A single hop may be undone, so these aren't the activation energies of diffusion. Climbing-image nudged elastic bands (NEBs) ran towards the likeliest neighbouring minima. A saddle was sought at each hump, and any that converged was relaxed down both sides, until saddles, or NEBs with no hump, joined the two ends, or a few rounds had run. The lowest hops found are given, with each sort of end in turn. Rates are from harmonic transition-state theory with quantum modes and no thermal expansion, times Skodje and Truhlar's tunnelling factor for a parabolic barrier. A prefactor is one saddle's rate divided by exp(−barrier/kT), so it includes the zero-point energy, which the barrier leaves out. Every method's rate has r²SCAN's prefactor, in which any other mode within 15 cm⁻¹ of zero counts as 15. The modes are the whole cell's, at the lower cutoff. Structures and charges are r²SCAN's. In, Ga and Zn count as bonded to O within 2.65, 2.35 and 2.5 Å, and to H within 2.45, 2.2 and 2.25. A bond to O is broken or made if it passes that by 0.15 Å on both sides. Coordinates are in Å from the O, the vacant site, the H or the middle of two H.", "film's_making": "The film is modelled by 6 cubic, periodic and stoichiometric cells of 150 atoms, with no surface and no hydrogen of their own. A learned potential cooled each from a melt, at 30 K/ps from 1,900 to 700 K, at no pressure. Most compositions were cooled more slowly, but those like this one then tend to crystallise. 2 more of this film's cells were dropped for beginning to crystallise. r²SCAN relaxed the cells to zero pressure, though a cube keeps a shear stress of about 1 GPa, and aged them: it put a vacancy (neutral, and +2) or a proton at each O, or a hydride beside each metal atom, relaxed, undid that and relaxed again, and kept any form that was over 0.04 eV lower with no O–O or metal–metal bond. A wider search can still find lower ones. A sputtered or ALD film isn't made so, and its structure may differ.", "known_errors": "At 34 sites r²SCAN's search was repeated with twice the effort and another seed. Of their 50 lowest barriers, 37 stayed within 0.05 eV. The rest moved by a median of 24%, and three several-fold, mostly as the defect began in another form. At the full cutoff and with opposite finite differences, 12 hops' r²SCAN prefactors moved by 0.08 of a decade (root mean square; 20%), but the harmonic approximation itself wasn't tested. Converged again in cells eight times as large, in r²SCAN at the lower cutoff, 61 barriers moved by 0.10 eV (root mean square; 12% of their mean), and most where the defect rearranges the film widely. Nine more had saddles whose filled level lay over r²SCAN's conduction edge or within 0.3 eV of it, and at least four of those ionised. Even with their electrons kept at the defect, the nine fell by 25% on average (17% in HSE06 at those structures), and two by over 75%. At the same structures, 31 r²SCAN barriers differed in VASP by 0.05 eV (root mean square; 6%). Against the RPA at the same structures, 36 barriers of defects with H were on average 12% lower in r²SCAN, and 7 to 8% in HSE06 and DD-PBE0, while HISS's scattered by 12%. For 24 of bare vacancies, the root mean square difference was 5% in HSE06 and DD-PBE0, 10% in r²SCAN and 14% in HISS. ", "lab_check": "We found no measured barrier or rate that is known to be this defect's, so these values are unchecked. Models of films' anneals and transistors' drift that were built on like calculations have missed their tests against measurements.", "cell": {"atoms": "In12 Zn60 O78", "side_Å": 12.22, "film's_density_g/cm³": 5.92}, "site": "cell 6, site 99 (InZn3), an O that was chosen at random, apart from its cell's others, but its defect then led to a lower form of the cell, in which it needn't be a typical one", "charges": [{"charge": "+2", "start": {"vacant_O_site_in_the_perfect_film": {"its_metals_(and_how_many_O_each_has)": "Zn at 1.94 Å (4 O), Zn at 1.98 Å (4 O), Zn at 2.00 Å (4 O), In at 2.19 Å (5 O)", "Bader_charge_e": -1.29, "electron's_potential_energy_over_the_mean_at_O_eV": 0.1}}, "search": "10 relaxations at neighbouring places, 23 NEBs and 22 saddles", "hops": [{"hop": "the vacancy moves", "saddles_on_the_way": 2, "at_the_highest": "a rearrangement on the way", "film's_change": {"furthest_move": "O by 1.65 Å", "move_over_0.5_Å": "5 O and 3 Zn", "bonds_broken": "7 Zn–O", "bonds_made": "8 Zn–O"}, "saddle": {"its_unstable_mode_moves_most": "O", "moving_O's_metals": "Zn at 1.89 Å (4 O), Zn at 1.91 Å (3 O), Zn at 1.97 Å (4 O)", "atoms_within_3.5_Å_of_the_moving_O_xyz": "O 0.00 0.00 0.00; Zn 0.46 -1.19 1.40; Zn 1.04 0.92 -1.31; Zn -1.93 -0.33 -0.18; Zn 0.10 -2.85 -0.88; O -2.07 -0.73 -2.07; O 2.24 -0.29 -2.26; O -2.66 -1.15 1.42; O 2.34 -1.58 1.74; O -0.56 -3.17 0.90; O -3.10 1.26 -0.32; O 0.75 2.79 -1.75; Zn 1.10 2.96 1.34; Zn -0.79 -0.30 -3.35", "imaginary_wavenumber_cm⁻¹": 75}, "end": {"metals_about_the_emptied_site": "InZn3"}, "end_over_the_start_eV": {"r²SCAN": 0.39, "HSE06": 0.43, "DD-PBE0": 0.42, "HISS": 0.36}, "barrier_eV": {"r²SCAN": 0.73, "HSE06": 0.78, "DD-PBE0": 0.78, "HISS": 0.68, "HSE06, relaxed": 0.79}, "barrier's_range_across_methods": {"eV": 0.11, "percent_of_their_mean": 15}, "zero-point_change_eV": 0.03, "rates": {"100 °C": {"prefactor_THz": 1.9, "log10_of_the_rate_per_second": {"r²SCAN": 2.4, "HSE06": 1.7, "DD-PBE0": 1.8, "HISS": 3.1, "HSE06, relaxed": 1.6}, "range_in_decades": 1.5}, "250 °C": {"prefactor_THz": 2.3, "log10_of_the_rate_per_second": {"r²SCAN": 5.3, "HSE06": 4.8, "DD-PBE0": 4.9, "HISS": 5.8, "HSE06, relaxed": 4.7}, "range_in_decades": 1.1}, "400 °C": {"prefactor_THz": 2.5, "log10_of_the_rate_per_second": {"r²SCAN": 6.9, "HSE06": 6.5, "DD-PBE0": 6.6, "HISS": 7.3, "HSE06, relaxed": 6.5}, "range_in_decades": 0.9}}, "notes": ["At the end, relaxing in HSE06 led to another structure, with a move of 1.0 Å, so that has no value."]}, {"hop": "the vacancy moves", "saddles_on_the_way": 2, "film's_change": {"furthest_move": "O by 1.52 Å", "move_over_0.5_Å": "8 O, 8 Zn and 1 In", "bonds_broken": "1 In–O and 9 Zn–O", "bonds_made": "1 In–O and 9 Zn–O"}, "saddle": {"its_unstable_mode_moves_most": "O", "moving_O's_metals": "Zn at 1.81 Å (4 O), Zn at 1.89 Å (4 O), In at 2.05 Å (5 O)", "atoms_within_3.5_Å_of_the_moving_O_xyz": "O 0.00 0.00 0.00; Zn -0.98 -0.31 1.50; Zn -0.24 -1.57 -1.04; In 1.75 0.94 -0.51; O 0.48 2.20 -1.72; O 2.56 0.29 1.32; O -1.94 -0.95 -1.95; O 0.91 -1.06 -2.58; O -1.39 1.45 2.41; Zn -1.53 2.35 -1.48; O -2.99 -0.44 1.06; O 0.17 -3.32 -0.49; Zn 2.67 -1.52 1.63; Zn -3.35 -0.09 -0.93"}, "end": {"metals_about_the_emptied_site": "Zn4"}, "end_over_the_start_eV": {"r²SCAN": 0.21, "HSE06": 0.15, "DD-PBE0": 0.14, "HISS": -0.04, "HSE06, relaxed": 0.15}, "barrier_eV": {"r²SCAN": 0.77, "HSE06": 0.68, "DD-PBE0": 0.67, "HISS": 0.39, "HSE06, relaxed": 0.69}, "barrier's_range_across_methods": {"eV": 0.39, "percent_of_their_mean": 60}, "notes": ["It has no rates, as the start or the saddle has another imaginary mode, or the saddle none."]}, {"hop": "the vacancy moves", "saddles_on_the_way": 2, "film's_change": {"furthest_move": "O by 2.70 Å", "move_over_0.5_Å": "8 O, 7 Zn and 1 In", "bonds_broken": "1 In–O and 10 Zn–O", "bonds_made": "2 In–O and 10 Zn–O"}, "saddle": {"its_unstable_mode_moves_most": "O", "moving_O's_metals": "Zn at 1.88 Å (4 O), Zn at 1.93 Å (4 O), In at 2.23 Å (5 O)", "atoms_within_3.5_Å_of_the_moving_O_xyz": "O 0.00 0.00 0.00; Zn 0.05 -1.85 -0.29; Zn -0.60 0.96 1.57; In 2.09 0.28 0.73; O 0.92 2.11 0.82; Zn 1.05 2.01 -1.15; O 2.17 -1.73 0.20; O 2.21 0.80 -2.08; O -1.59 -2.70 0.34; O 0.82 -2.61 -1.92; O -2.42 1.59 1.70; Zn 2.00 -1.09 -2.48", "imaginary_wavenumber_cm⁻¹": 64}, "end": {"metals_about_the_emptied_site": "Zn4"}, "end_over_the_start_eV": {"r²SCAN": 0.31, "HSE06": 0.25, "DD-PBE0": 0.23, "HISS": -0.15, "HSE06, relaxed": 0.26}, "barrier_eV": {"r²SCAN": 0.81, "HSE06": 0.85, "DD-PBE0": 0.84, "HISS": 0.66, "HSE06, relaxed": 0.87}, "barrier's_range_across_methods": {"eV": 0.21, "percent_of_their_mean": 26}, "zero-point_change_eV": 0.09, "rates": {"100 °C": {"prefactor_THz": 0.013, "log10_of_the_rate_per_second": {"r²SCAN": -0.8, "HSE06": -1.4, "DD-PBE0": -1.2, "HISS": 1.2, "HSE06, relaxed": -1.6}, "range_in_decades": 2.8}, "250 °C": {"prefactor_THz": 0.02, "log10_of_the_rate_per_second": {"r²SCAN": 2.5, "HSE06": 2.1, "DD-PBE0": 2.2, "HISS": 3.9, "HSE06, relaxed": 1.9}, "range_in_decades": 2.0}, "400 °C": {"prefactor_THz": 0.024, "log10_of_the_rate_per_second": {"r²SCAN": 4.3, "HSE06": 4.0, "DD-PBE0": 4.1, "HISS": 5.4, "HSE06, relaxed": 3.9}, "range_in_decades": 1.6}}}]}, {"charge": "0", "start": {"vacant_O_site_in_the_perfect_film": {"its_metals_(and_how_many_O_each_has)": "Zn at 1.94 Å (4 O), Zn at 1.98 Å (4 O), Zn at 2.00 Å (4 O), In at 2.19 Å (5 O)", "Bader_charge_e": -1.29, "electron's_potential_energy_over_the_mean_at_O_eV": 0.1}, "trapped_electrons": {"of_the_highest_filled_level": "Zn with 2 O has 20% (and gains 0.63 e), Zn with 3 O has 16% (and gains 0.44 e)", "closest_of_those_metals": "Zn–Zn at 2.43 Å, against 3.34 in the perfect film"}}, "search": "11 relaxations at neighbouring places, 20 NEBs and 19 saddles", "ionising": "It can give electrons to the conduction band. In r²SCAN the lowest such way found has its top 0.31 eV over the start. That is only an upper bound, and has no rate, since the band lies well over its true edge at this k-point.", "hops": "None with a converged saddle and its electrons trapped all the way was found within about 3.5 eV, which doesn't show that there is none."}], "note_on_the_runs": "A run of rough relaxations has up to four, with the time of all and the steps of the longest.", "run_times": ["rough r²SCAN relaxations of a search, in our DFT code, 6 runs (149 atoms): 117 to 307 s each on 8 vCPUs (AMD EPYC, Intel Xeon).", "rough r²SCAN bands, with their saddles and descents, in our DFT code, 43 runs (149 atoms): 81 to 2,750 s each on 8 vCPUs (AMD EPYC, Intel Xeon).", "r²SCAN saddle search and single point, in our DFT code, 4 runs (149 atoms): 196 to 479 s each on 8 vCPUs (AMD EPYC, Intel Xeon).", "single points in HSE06, DD-PBE0, HISS, with the search for lower states, in our DFT code, 6 runs (149 atoms): 40 to 56 s each on one H100.", "HSE06 saddle search and single point, in our DFT code, 3 runs (149 atoms): 23 to 29 s each on one H100.", "r²SCAN relaxation and single point, in our DFT code, 3 runs (149 atoms): 121 to 166 s each on 8 vCPUs (AMD EPYC).", "HSE06 relaxation and single point, in our DFT code, 3 runs (149 atoms): 21 to 34 s each on one H100.", "the whole cell's rough r²SCAN force constants, by finite differences, in our DFT code, 4 runs (149 atoms): 134 to 150 s each on one H100.", "single points in r²SCAN, HSE06, DD-PBE0, HISS, with the search for lower states, in our DFT code, 2 runs (149 atoms): 38 to 45 s each on one H100."]}